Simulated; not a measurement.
{"series": "The 180° wall on (10-10), the zigzag inversion boundary IDB*, in AlN with about 4% of its Al replaced, in arrangement 2", "what_changes": "the guests", "about": "These values are gathered from the members' own records, and the series may have further members that aren't given here. A pair of members is compared in the methods that have both. The methods disagree on it if two put it in opposite orders, each by more than any stated margin, and it's otherwise too close to tell if one is within that margin. Signs are counted likewise. A percentage is null where the mean size is within the margin. Agreement between methods doesn't show that they're right.", "quantities": [{"quantity": "the wall's energy, in mJ/m²", "methods_and_checks": ["Plane-wave PAW DFT at 0 K in the DFT code. The structures are r²SCAN+rVV10's, and the other methods are single points on those, scaled to their own lattices. No directly measured wall energy was found to check these against."], "members": [{"member": "B", "r²SCAN+rVV10": 242.0, "r²SCAN": 229.0, "PBEsol": 241.0, "LDA": 255.0, "HSE06": 233.0}, {"member": "Sc", "r²SCAN+rVV10": 221.0, "r²SCAN": 210.0, "PBEsol": 216.0, "LDA": 227.0, "HSE06": 212.0}], "agreement": {"margin": 10.0, "all methods": {"on_each_member's_sign": {"agree": 2, "disagree": 0}, "on_each_pair's_order": {"agree": 1, "disagree": 0}}, "r²SCAN against r²SCAN+rVV10": {"on_each_member's_sign": {"agree": 2, "disagree": 0}, "on_each_pair's_order": {"agree": 1, "disagree": 0}, "mean_difference": -12.0, "mean_absolute_difference_as_percent_of_the_mean_size": 5.2, "mean_absolute_difference_in_changes_between_members_as_percent_of_their_mean_size": 9.5}, "PBEsol against r²SCAN+rVV10": {"on_each_member's_sign": {"agree": 2, "disagree": 0}, "on_each_pair's_order": {"agree": 1, "disagree": 0}, "mean_difference": -3.0, "mean_absolute_difference_as_percent_of_the_mean_size": 1.3, "mean_absolute_difference_in_changes_between_members_as_percent_of_their_mean_size": 19.0}, "LDA against r²SCAN+rVV10": {"on_each_member's_sign": {"agree": 2, "disagree": 0}, "on_each_pair's_order": {"agree": 1, "disagree": 0}, "mean_difference": 9.5, "mean_absolute_difference_as_percent_of_the_mean_size": 4.1, "mean_absolute_difference_in_changes_between_members_as_percent_of_their_mean_size": 33.3}, "HSE06 against r²SCAN+rVV10": {"on_each_member's_sign": {"agree": 2, "disagree": 0}, "on_each_pair's_order": {"agree": 1, "disagree": 0}, "mean_difference": -9.0, "mean_absolute_difference_as_percent_of_the_mean_size": 3.9, "mean_absolute_difference_in_changes_between_members_as_percent_of_their_mean_size": 0.0}}}, {"quantity": "the mean barrier to one step of the wall, in mJ/m²", "methods_and_checks": ["Plane-wave PAW DFT at 0 K in the DFT code. The structures are r²SCAN+rVV10's, and the other methods are single points on those, scaled to their own lattices. These barriers are for a periodic cell, and none has been checked against a measurement. In AlN eight defects' effects on one changed by 100% of their mean size, on average, in a cell of twice the area. The wall was held flat, so that all the rows of atoms in one plane reverse together. A wall that moves row by row meets lower barriers."], "members": [{"member": "B", "r²SCAN+rVV10": 517.0, "r²SCAN": 516.0, "PBEsol": 474.0, "LDA": 500.0, "HSE06": 510.0}, {"member": "Sc", "r²SCAN+rVV10": 534.0, "r²SCAN": 533.0, "PBEsol": 487.0, "LDA": 513.0, "HSE06": 527.0}], "agreement": {"margin": 10.0, "all methods": {"on_each_member's_sign": {"agree": 2, "disagree": 0}, "on_each_pair's_order": {"agree": 1, "disagree": 0}}, "r²SCAN against r²SCAN+rVV10": {"on_each_member's_sign": {"agree": 2, "disagree": 0}, "on_each_pair's_order": {"agree": 1, "disagree": 0}, "mean_difference": -1.0, "mean_absolute_difference_as_percent_of_the_mean_size": 0.2, "mean_absolute_difference_in_changes_between_members_as_percent_of_their_mean_size": 0.0}, "PBEsol against r²SCAN+rVV10": {"on_each_member's_sign": {"agree": 2, "disagree": 0}, "on_each_pair's_order": {"agree": 1, "disagree": 0}, "mean_difference": -45.0, "mean_absolute_difference_as_percent_of_the_mean_size": 8.6, "mean_absolute_difference_in_changes_between_members_as_percent_of_their_mean_size": 23.5}, "LDA against r²SCAN+rVV10": {"on_each_member's_sign": {"agree": 2, "disagree": 0}, "on_each_pair's_order": {"agree": 1, "disagree": 0}, "mean_difference": -19.0, "mean_absolute_difference_as_percent_of_the_mean_size": 3.6, "mean_absolute_difference_in_changes_between_members_as_percent_of_their_mean_size": 23.5}, "HSE06 against r²SCAN+rVV10": {"on_each_member's_sign": {"agree": 2, "disagree": 0}, "on_each_pair's_order": {"agree": 1, "disagree": 0}, "mean_difference": -7.0, "mean_absolute_difference_as_percent_of_the_mean_size": 1.3, "mean_absolute_difference_in_changes_between_members_as_percent_of_their_mean_size": 0.0}}}]}